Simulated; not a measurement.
{"material": "amorphous Mg₃₆Si₃₂Al₂₂Ti₁₀ oxide", "family": "silicate, aluminate and oxynitride glasses", "design": {"Al": 22, "Mg": 36, "Sr": 0, "La": 0, "Y": 0, "Sc": 0, "Ta": 0, "Ti": 10, "nitrogen": 0}, "nominal_atomic_percent": {"Mg": 14.23, "Si": 12.65, "Al": 8.7, "Ti": 3.95, "O": 60.47}, "method": "One small cell of this glass, which a learned potential quenched from the melt. r²SCAN in the DFT code relaxed the atoms without spin, in a cell whose volume the potential had set, and HSE06 was run on the result. A gap lies between a cell's highest filled and lowest empty levels at Γ, so tail and defect states count. The formation energy is from the elements' crystals and O₂ and N₂ molecules, with no correction. The quench is many orders of magnitude faster than any real melt's, and the glass has no hydrogen or pores, so a deposited film may be denser or lighter. This composition may crystallise or unmix when it is really melted.", "check_against_measurements": "None of these values has been checked against measurements.", "atoms_in_the_cell": {"Al": 6, "Mg": 11, "O": 48, "Si": 10, "Ti": 4}, "shows_crystalline_order": false, "formation_energy_ev_per_atom": -2.989, "r2scan_gap_ev": 4.035, "hse06_gap_ev": 5.375, "relaxation": {"converged": true, "steps": 12, "energy_change_ev": -0.146, "largest_force_left_ev_per_angstrom": 0.05}, "structure_from_the_learned_potential": {"cubic_cell_side_angstrom": 9.955, "positions_angstrom": {"Al": [[2.142, 2.29, 4.07], [1.473, 1.676, 6.787], [1.428, 4.689, 5.201], [9.04, 2.889, 3.519], [7.284, 4.019, 1.507], [9.323, 3.945, 6.555]], "Mg": [[0.879, 8.075, 1.342], [8.085, 1.343, 7.829], [3.285, 7.872, 9.229], [5.277, 2.458, 3.418], [0.949, 6.069, 8.521], [8.333, 0.038, 0.405], [0.141, 2.922, 0.15], [5.664, 3.741, 6.838], [3.04, 0.581, 1.337], [2.04, 8.748, 6.021], [4.936, 5.575, 9.267]], "O": [[3.736, 8.387, 4.923], [0.173, 8.922, 4.569], [4.365, 1.541, 0.076], [1.223, 6.27, 1.879], [1.121, 9.891, 7.362], [7.892, 9.417, 8.494], [9.506, 4.75, 9.29], [0.481, 8.045, 9.281], [2.371, 9.499, 9.816], [3.429, 1.697, 2.979], [5.043, 7.669, 0.067], [6.474, 7.692, 2.283], [9.33, 9.387, 2.062], [6.166, 8.12, 6.908], [8.827, 7.886, 6.594], [9.71, 2.303, 7.109], [2.537, 1.99, 8.132], [2.756, 5.951, 9.636], [0.397, 1.58, 3.543], [4.274, 9.18, 2.187], [6.877, 4.781, 9.915], [1.912, 3.022, 5.679], [7.772, 6.753, 8.634], [8.008, 7.234, 4.226], [3.214, 7.761, 7.327], [0.627, 5.188, 6.763], [6.325, 0.009, 0.967], [2.281, 3.286, 0.408], [7.254, 1.875, 9.526], [5.432, 6.418, 4.431], [9.568, 4.035, 4.756], [4.086, 5.324, 2.129], [6.059, 2.696, 1.667], [0.074, 0.871, 9.642], [2.166, 4.059, 3.462], [4.544, 3.69, 8.678], [7.489, 2.196, 4.026], [2.803, 5.871, 5.171], [6.673, 1.871, 6.534], [2.389, 0.685, 5.157], [5.13, 5.684, 7.225], [1.847, 9.49, 2.658], [7.808, 9.795, 5.142], [8.877, 3.255, 1.79], [4.862, 3.733, 4.817], [7.087, 5.151, 2.804], [5.426, 0.724, 4.427], [7.764, 4.38, 7.349]], "Si": [[0.386, 9.892, 3.222], [6.858, 1.149, 5.111], [3.408, 2.723, 9.223], [5.496, 8.534, 1.343], [6.738, 6.574, 3.436], [0.966, 9.607, 8.96], [8.64, 8.414, 5.097], [7.601, 8.065, 7.692], [8.003, 5.16, 8.79], [5.977, 1.578, 0.479]], "Ti": [[4.665, 7.156, 6.33], [3.979, 5.095, 4.015], [3.749, 9.865, 3.974], [2.43, 5.105, 1.367]]}}, "structure_relaxed_by_dft": {"cubic_cell_side_angstrom": 9.955, "positions_angstrom": {"Al": [[2.184, 2.227, 4.077], [1.327, 1.786, 6.96], [1.456, 4.601, 5.213], [9.062, 2.866, 3.514], [7.308, 4.024, 1.522], [9.266, 4.005, 6.55]], "Mg": [[0.746, 7.989, 1.359], [7.991, 1.345, 7.793], [3.314, 7.905, 9.218], [5.225, 2.429, 3.375], [0.978, 6.082, 8.502], [8.335, 0.062, 0.39], [0.151, 2.934, 0.127], [5.633, 3.769, 6.823], [3.014, 0.55, 1.331], [2.122, 8.863, 6.026], [4.95, 5.592, 9.305]], "O": [[3.763, 8.333, 4.881], [0.171, 8.934, 4.549], [4.362, 1.551, 0.09], [1.154, 6.193, 1.871], [1.096, 0.004, 7.354], [7.904, 9.427, 8.48], [9.516, 4.772, 9.283], [0.525, 8.072, 9.287], [2.444, 9.565, 9.714], [3.43, 1.674, 2.918], [5.081, 7.651, 0.021], [6.468, 7.656, 2.26], [9.272, 9.377, 2.061], [6.194, 8.105, 6.896], [8.843, 7.864, 6.588], [9.61, 2.387, 7.219], [2.476, 2.08, 8.208], [2.769, 5.989, 9.651], [0.421, 1.559, 3.501], [4.255, 9.128, 2.11], [6.897, 4.804, 9.942], [1.86, 2.901, 5.704], [7.804, 6.783, 8.663], [8.013, 7.271, 4.211], [3.224, 7.797, 7.306], [0.646, 5.166, 6.756], [6.334, 0.0, 0.952], [2.274, 3.315, 0.459], [7.251, 1.868, 9.518], [5.474, 6.404, 4.464], [9.566, 3.999, 4.769], [4.051, 5.372, 2.165], [6.073, 2.706, 1.659], [0.104, 0.876, 9.681], [2.177, 4.031, 3.532], [4.54, 3.72, 8.731], [7.514, 2.165, 4.003], [2.863, 5.775, 5.261], [6.616, 1.902, 6.492], [2.469, 0.601, 4.999], [5.113, 5.7, 7.25], [1.799, 9.408, 2.565], [7.822, 9.823, 5.239], [8.899, 3.253, 1.784], [4.85, 3.709, 4.797], [7.109, 5.142, 2.831], [5.447, 0.694, 4.378], [7.725, 4.439, 7.362]], "Si": [[0.381, 9.875, 3.178], [6.848, 1.148, 5.087], [3.404, 2.756, 9.288], [5.51, 8.514, 1.308], [6.75, 6.579, 3.444], [0.998, 9.637, 8.969], [8.651, 8.44, 5.102], [7.623, 8.066, 7.687], [8.008, 5.184, 8.81], [5.975, 1.579, 0.475]], "Ti": [[4.68, 7.153, 6.348], [3.997, 5.105, 4.048], [3.795, 9.775, 3.916], [2.428, 5.127, 1.371]]}}, "run_times": ["a learned potential's quench at 7 K/ps in LAMMPS, 4 melts to a run, 4 runs (400 to 402 atoms): 3,208 to 3,934 s each on 4 vCPUs (AMD EPYC, Intel Xeon).", "a learned potential's quench of 6 small cells in LAMMPS (81 atoms): 239 s on 4 vCPUs (AMD EPYC).", "r²SCAN relaxation, 6 runs (76 to 83 atoms): 26 to 110 s each on 16 vCPUs (AMD EPYC, Intel Xeon).", "r²SCAN single point, 6 runs (76 to 83 atoms): 6 to 19 s each on 16 vCPUs (AMD EPYC, Intel Xeon).", "HSE06 single point, 6 runs (76 to 83 atoms): 11 to 55 s each on 16 vCPUs (AMD EPYC, Intel Xeon)."]}